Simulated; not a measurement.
{"formula": "GdSc3(BO3)4", "space_group": "R32", "property": "magnetic ordering temperature, exchange couplings and magnons", "method": {"name": "r²SCAN fit to collinear orders' energies, with a classical Monte Carlo", "program": "The DFT code and UppASD 6.0.2", "known_error": "Our tests had too few crystals with such spins to give its error."}, "notes": ["These values belong to the calculated collinear order, which may well not be the real one, and another order would have others.", "The couplings are from the energies of collinear orders, with the relaxed crystal held. 6 runs were made, in cells of up to 40 atoms. The k-meshes have 24 to 27 points.", "The remaining notes are on the crystal's structure and ground state.", "The gap in r²SCAN is typically 20 to 30% too narrow, by our tests.", "r²SCAN can choose the wrong magnetic order, or give one to a crystal that really has none."], "caution": "The crystal's structure or ground state is in some doubt; see the notes after the results.", "values": {"curie_temperature_K": null}, "structure": {"cell": {"a": 9.769, "c": 7.892}, "sites": [["Gd", "3a", 0, 0, 0], ["Sc", "9d", 0.546, 0, 0], ["B", "3b", 0, 0, 0.5], ["B", "9e", 0.4532, 0, 0.5], ["O", "9e", 0.5935, 0, 0.5], ["O", "9e", 0.8595, 0, 0.5], ["O", "18f", 0.0176, 0.2074, 0.1772]], "relaxed_in": "r²SCAN", "starting_structure": "a guess, made by putting other elements into another crystal's structure, and relaxing or resizing it with learned potentials"}, "ground_state": {"method": "r²SCAN", "program": "dft", "energy_above_hull_meV_per_atom": 8, "magnetic_order": "ferromagnetic", "kind_of_order_is_decided_in_this_method": false}, "notes_on_the_results": {"notes": ["They are fitted to E = −Σ J e·e over pairs of unit vectors, so a positive J favours parallel spins. There are 3 couplings, out to 7.9 Å, which take in those of longer bonds. They have as many terms as there are energies, so nothing tests the fit. The spins are Gd 7.0 μB, by the orders' net moments.", "No coupling reaches 0.01 meV, so its spins are as good as free, and there are no values.", "The remaining notes are on the crystal's structure and ground state.", "Learned potentials relaxed some other structures of this formula and put them higher, and DFT didn't calculate them, so one may still be lower.", "The magnetic order is undecided, since the lowest states are too close to rank with confidence."]}, "run_times": {"this_property": ["r²SCAN single point, 4 runs (40 atoms, 24 k-points, spin-polarised): 15 to 27 s each on 16 vCPUs (Intel Xeon), summing to 84 s.", "r²SCAN single point, 2 runs (40 atoms, 3×3×3 k-mesh, spin-polarised): 44 to 57 s each on 4 vCPUs (Intel Xeon).", "Together these used 29 vCPU-minutes."]}}